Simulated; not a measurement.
{"formula": "KRaY(BO3)2", "space_group": "R3m", "property": "band gap", "method": {"name": "HSE06, without phonons or spin–orbit coupling, but for the values that name the coupling", "program": "dft", "known_error": "In our tests on crystals other than halides to which it gave 4 to 6 eV, HSE06 missed 14 measured band gaps by 0.4 eV on average, nearly always too narrow, and 28 edges of absorption by as much, either way."}, "notes": ["The change that spin–orbit coupling makes to the gap is from HSE06 made self-consistent with it.", "The remaining notes are on the crystal's structure and ground state.", "Nearly all the compounds of Ra from which the hull is built are copies of like elements' compounds, so a missing competing phase is likelier than usual."], "values": {"band_gap_eV": 5.56, "gap_type": "direct", "valence_top_at": "Γ", "conduction_bottom_at": "Γ", "least_direct_gap_eV": 5.56, "band_gap_with_spin_orbit_eV": 5.57, "least_direct_gap_with_spin_orbit_eV": 5.57}, "structure": {"cell": {"a": 5.481, "c": 18.014}, "sites": [["K", "3a", 0, 0, 0], ["Ra", "3a", 0, 0, 0.4347], ["Y", "3a", 0, 0, 0.2273], ["B", "3a", 0, 0, 0.6371], ["B", "3a", 0, 0, 0.8173], ["O", "9b", 0.1455, 0.8545, 0.8169], ["O", "9b", 0.1875, 0.8125, 0.3033]], "relaxed_in": "r²SCAN", "starting_structure": "a guess, made by putting other elements into another crystal's structure, with its cell estimated from like compounds, by learned potentials and a fit to DFT's volumes"}, "ground_state": {"method": "r²SCAN", "program": "dft", "energy_above_hull_meV_per_atom": 0, "band_gap_eV": 4.55, "band_gap_with_spin_orbit_eV": 4.56, "magnetic_order": "none"}, "run_times": {"this_property": ["HSE06 single point with band energies (11 atoms, 36 k-points, bands at 2 k-points): 25 s on 16 vCPUs (Intel Xeon).", "HSE06 single point (11 atoms, 25 k-points): 10 s on 16 vCPUs (AMD EPYC).", "HSE06+SOC single point (11 atoms, 25 k-points): 98 s on 16 vCPUs (Intel Xeon).", "Together these used 35 vCPU-minutes."]}}